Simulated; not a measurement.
{"formula": "Ti2Ni3Si4", "space_group": "Cmce", "property": "Bader charges", "method": {"name": "r²SCAN, with Bader's analysis of the density", "program": "our DFT code", "known_error": "In our tests on over 100 crystals, our DFT code's and VASP's mean charges of an element differed by 0.01 e in the median, and by about 0.3 e at most, in perchlorates, where our DFT code's match a calculation with all the electrons."}, "notes": ["Sites are numbered by element in the order of the structure's list, and are given only where an element's atoms differ by 0.05 e or more.", "A Bader charge is not an oxidation state: in a salt it's usually smaller, and in an alloy it also counts how the atoms share the space.", "Our own script averages the atoms' charges, and gives any maximum of the density on a bond between two like atoms of a non-metal or metalloid to those atoms.", "Electrons between the atoms, as in an electride, count as an atom's unless the density has a maximum there."], "structure": {"cell": {"a": 5.032, "b": 13.348, "c": 6.654}, "sites": [["Ti", "8f", 0, 0.0987, 0.4009], ["Ni", "4a", 0, 0, 0], ["Ni", "8e", 0.25, 0.2673, 0.25], ["Si", "8e", 0.25, 0.4369, 0.25], ["Si", "8f", 0, 0.178, 0.0243]], "relaxed_in": "r²SCAN", "starting_structure": "a guess, made by putting other elements into another crystal's structure, and relaxing or resizing it with learned potentials"}, "values": {"mean_charges_e": {"Ti": 1.37, "Ni": -0.84, "Si": -0.05}, "charges_of_unlike_sites_e": {"Ni1": -1.02, "Ni2": -0.75, "Si1": -0.18, "Si2": 0.07}, "mean_basin_volumes_Å3": {"Ti": 10.1, "Ni": 12.9, "Si": 13.2}}, "ground_state": {"method": "r²SCAN", "program": "our DFT code", "energy_above_hull_meV_per_atom": 0, "magnetic_order": "none"}, "run_times": {"this_property": ["Our DFT code, r²SCAN single point with Bader charges (18 atoms, 384 k-points): 28 s on 16 vCPUs (AMD EPYC)."]}}